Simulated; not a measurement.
{"formula": "RaAuF6", "space_group": "P-1", "property": "orbital make-up of the electronic states", "method": {"name": "r²SCAN, with Löwdin's projections of the states", "program": "our DFT code", "known_error": "In our tests on 61 crystals, our DFT code and VASP agreed within 0.05 eV on a centre and 1 point on a share nine times in ten, but another choice of orbitals often changes a share by 10 to 60% of itself, and typically moves a centre by 0.1 eV, or by 0.3 for an early metal's d and 0.7 for a metal's p."}, "notes": ["Our DFT code projects the states on free atoms' orbitals, made orthogonal by Löwdin's method, and our own script averages over energy, so counts and shares are approximate.", "A shell's centre is the mean energy of the middle 80% of its filled states, over all its element's atoms, and its marks are the means around their 10% and 90% points. Its count includes its share of the bonds, so a formally empty shell has one too.", "What a shell has below the lowest energy that is counted, as in the 2s bands of N, O and F, is left out, so its count can be short.", "Energies are from the valence-band top, and states are counted down to −12 eV. A shell may have gaps between its marks, so its centre is a mean and needn't be a level. Weight in a distant band can pull a mark far out, and the centre too.", "The shares of the highest filled and the lowest empty state are means over any states that are degenerate with them. Those within 0.3 eV can differ, since a flatter band nearby can outweigh that state.", "The rest of the states lies in shells that aren't named, such as most elements' outer s, or in no orbital, as between the atoms. Most metals' empty p shells aren't projected on, so their neighbours' counts and shares take in part of that weight.", "The empty d shell of Ra is projected on for the shares, and not for the counts.", "The d shell of Ra is wide enough to take in part of the neighbours' states, so its weight in the filled states can be too high.", "These states are calculated without spin–orbit coupling, which would split Au 5d.", "The remaining notes are on the crystal's structure and ground state.", "Nearly all the compounds of Ra from which the hull is built are copies of like elements' compounds, so a missing competing phase is likelier than usual.", "r²SCAN can choose the wrong magnetic order, or give one to a crystal that really has none."], "caution": "The crystal's structure or ground state is in some doubt; see the notes after the results.", "values": {"filled_shells": {"Au 5d": {"electrons_per_atom": 8.3, "centre_eV": -4.8, "lower_mark_eV": -7.1, "upper_mark_eV": -1.3}, "F 2p": {"electrons_per_atom": 5.6, "centre_eV": -3.24, "lower_mark_eV": -6.1, "upper_mark_eV": -1.7}}, "shares_within_0.3_eV_of_the_valence_band_top_percent": {"F 2p": 57, "Au 5d": 39, "Ra 6d": 1, "the rest": 4}, "shares_within_0.3_eV_of_the_conduction_band_bottom_percent": {"F 2p": 51, "Au 5d": 44, "Ra 6d": 1, "the rest": 4}, "shares_of_the_highest_filled_state_percent": {"F 2p": 57, "Au 5d": 38, "Ra 6d": 1, "the rest": 4}, "shares_of_the_lowest_empty_state_percent": {"F 2p": 50, "Au 5d": 44, "Ra 6d": 2, "the rest": 4}}, "structure": {"cell": {"a": 4.786, "b": 5.107, "c": 5.212, "alpha": 95.82, "beta": 98.1, "gamma": 98.21}, "sites": [["Ra", "1a", 0, 0, 0], ["Au", "1h", 0.5, 0.5, 0.5], ["F", "2i", 0.1621, 0.5623, 0.2762], ["F", "2i", 0.2739, 0.1708, 0.5595], ["F", "2i", 0.4327, 0.7397, 0.8444]], "relaxed_in": "r²SCAN", "starting_structure": "a guess, made by putting other elements into another crystal's structure, with its cell estimated from like compounds, by learned potentials and a fit to DFT's volumes"}, "ground_state": {"method": "r²SCAN", "program": "our DFT code", "energy_above_hull_meV_per_atom": 0, "magnetic_order": "antiferromagnetic"}, "notes_on_the_results": {"notes": ["The remaining notes are on the crystal's structure and ground state.", "Without a U, the gap in r²SCAN of a compound with moments on an open d shell can be several times too narrow."]}, "run_times": {"this_property": ["Our DFT code, r²SCAN single point with density of states, 2 runs (16 atoms, 90 k-points, 792-point k-mesh for the density of states, spin-polarised): 86 to 92 s each on 16 vCPUs (Intel Xeon).", "Of these, the runs added for the analysis of the shells (methods run: r²SCAN) used 23 vCPU-minutes.", "Of these, the runs added for the analysis of the band edges (methods run: r²SCAN) used 25 vCPU-minutes.", "A calculation may also rest on runs that weren't added for it."]}}